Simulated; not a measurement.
{"formula": "RaSrHfZrO6", "space_group": "P2_1/m", "property": "orbital make-up of the electronic states", "method": {"name": "r²SCAN, with Löwdin's projections of the states", "program": "our DFT code", "known_error": "In our tests on 61 crystals, our DFT code and VASP agreed within 0.05 eV on a centre and 1 point on a share nine times in ten, but another choice of orbitals often changes a share by 10 to 60% of itself, and typically moves a centre by 0.1 eV, or by 0.3 for an early metal's d and 0.7 for a metal's p."}, "notes": ["Our DFT code projects the states on free atoms' orbitals, made orthogonal by Löwdin's method, and our own script averages over energy, so counts and shares are approximate.", "A shell's centre is the mean energy of the middle 80% of its filled states, over all its element's atoms, and its marks are the means around their 10% and 90% points. Its count includes its share of the bonds, so a formally empty shell has one too.", "What a shell has below the lowest energy that is counted, as in the 2s bands of N, O and F, is left out, so its count can be short.", "Energies are from the valence-band top, and states are counted down to −12 eV. A shell may have gaps between its marks, so its centre is a mean and needn't be a level. Weight in a distant band can pull a mark far out, and the centre too.", "The shares of the highest filled and the lowest empty state are means over any states that are degenerate with them. Those within 0.3 eV can differ, since a flatter band nearby can outweigh that state.", "The rest of the states lies in shells that aren't named, such as most elements' outer s, or in no orbital, as between the atoms. Most metals' empty p shells aren't projected on, so their neighbours' counts and shares take in part of that weight.", "The empty d shells of Ra and Sr are projected on for the shares, and not for the counts.", "The d shells of Ra and Sr are wide enough to take in part of the neighbours' states, so their weight in the filled states can be too high.", "These states are calculated without spin–orbit coupling, which would split Hf 5d.", "The remaining notes are on the crystal's structure and ground state.", "Nearly all the compounds of Ra from which the hull is built are copies of like elements' compounds, so a missing competing phase is likelier than usual.", "The gap in r²SCAN is typically 20 to 30% too narrow, by our tests."], "structure": {"cell": {"a": 5.915, "b": 5.906, "c": 8.333, "beta": 90.01}, "sites": [["Ra", "2e", 0.2463, 0.25, 0], ["Sr", "2e", 0.2452, 0.25, 0.4999], ["Hf", "2e", 0.7503, 0.25, 0.7435], ["Zr", "2e", 0.7504, 0.25, 0.2568], ["O", "2e", 0.7241, 0.25, 0.9986], ["O", "2e", 0.8027, 0.25, 0.5006], ["O", "4f", 0.0008, 0.5008, 0.2416], ["O", "4f", 0.4989, 0.501, 0.2816]], "relaxed_in": "r²SCAN", "starting_structure": "a guess, made by putting other elements into another crystal's structure, with its cell estimated from like compounds, by learned potentials and a fit to DFT's volumes"}, "values": {"filled_shells": {"Hf 5d": {"electrons_per_atom": 1.8, "centre_eV": -2.72, "lower_mark_eV": -4.1, "upper_mark_eV": -1.5}, "Zr 4d": {"electrons_per_atom": 1.8, "centre_eV": -2.74, "lower_mark_eV": -4.0, "upper_mark_eV": -1.4}, "O 2p": {"electrons_per_atom": 5.1, "centre_eV": -1.68, "lower_mark_eV": -3.4, "upper_mark_eV": -0.4}}, "shares_within_0.3_eV_of_the_valence_band_top_percent": {"O 2p": 96, "Sr 4d": 1, "Ra 6d": 1, "the rest": 2}, "shares_within_0.3_eV_of_the_conduction_band_bottom_percent": {"Zr 4d": 52, "Hf 5d": 35, "Ra 6d": 5, "Sr 4d": 5, "O 2p": 3, "the rest": 1}, "shares_of_the_highest_filled_state_percent": {"O 2p": 98, "Ra 6d": 1, "the rest": 1}, "shares_of_the_lowest_empty_state_percent": {"Zr 4d": 51, "Hf 5d": 36, "Sr 4d": 6, "Ra 6d": 5, "O 2p": 1}}, "ground_state": {"method": "r²SCAN", "program": "our DFT code", "energy_above_hull_meV_per_atom": 21, "magnetic_order": "none"}, "notes_on_the_results": {"notes": ["The remaining notes are on the crystal's structure and ground state.", "The crystal's relaxation began in space group P2_1 with 20 atoms in the primitive cell, and ended within 0.03 Å of the higher symmetry of space group P2_1/m."]}, "run_times": {"this_property": ["Our DFT code, r²SCAN single point with density of states, 2 runs (20 atoms, 75 k-points, 700-point k-mesh for the density of states): 3.8 to 4.5 min each on 16 vCPUs (Intel Xeon).", "Of these, the runs added for the analysis of the shells (methods run: r²SCAN) used 60 vCPU-minutes.", "Of these, the runs added for the analysis of the band edges (methods run: r²SCAN) used 72 vCPU-minutes.", "A calculation may also rest on runs that weren't added for it."]}}